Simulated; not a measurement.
{"property": "nucleation of a metal on a surface: a small cluster, flat against heaped", "metal": "Nb", "atoms": 5, "substrate": "Ta(110)", "series": ["Nb clusters on Ta(110), by the number of atoms", "Clusters of 5 atoms on Ta(110), by the metal", "Clusters of 5 Nb atoms, by the substrate"], "slab": "The slab was cut from the bulk crystal, and its lowest 48 atoms are held. Its cell has 96 atoms.", "method": "Plane-wave PAW DFT, with a dipole correction, a 3×3 k-mesh and 0.15 eV of Gaussian smearing, from which the energies are extrapolated to none. r²SCAN+rVV10 (cutoff 450 eV) chose the structures. RPBE (420 eV) and PBEsol (420 eV) relaxed those again wherever they give a value, with no wider search. Each of these has its own lattice constant. In the DFT code each final energy had a search for lower electronic states with collinear spins, which doesn't try every magnetic order. There is no spin–orbit, zero-point or thermal term, and no vibrations were calculated. The free atom is in each method's lowest state, which needn't be the real atom's.", "search": "The learned potentials PET-MAD-S v1.6.0 and PET-OMat-S v1.0.0 (with D3) relaxed 200 random, grown and altered starts, and any that split or came within 4.3 Å of its periodic image was dropped. r²SCAN+rVV10 at 450 eV on a 2×2 k-mesh shifted off Γ began to relax 12 of their low structures, and went on with 3, of which 2 had the full settings. A potential also chose some of the relaxations' steps, but every structure here ends on DFT's own forces (at most 0.06 eV/Å, or 0.08 in the other relaxed methods).", "definitions": "A cluster is heaped if an atom sits on top of others, or stands over 1.2 Å above one and clearly further from the slab, so an upright one counts. Any other is called flat, and can be tilted, puckered or even three-dimensional. Either may be a saddle. One under which a bond of the slab has parted counts apart, as reacted. Reactions, alloying and defects weren't searched for. But for their difference, the energies are of the lower of flat and heaped, and a positive binding is a gain.", "known_errors": "This method missed our own marks against measurements. In r²SCAN+rVV10, dimers' binding on metals had a median error of 47% (0.09 eV; always guessing the measured median gives 34%), too strong in 6 of 14, with the right sign in 10 of 11 changes over 0.1 eV. Lone atoms' binding, nearly all on metals, had a median error of 26% (0.53 eV; always guessing the measured median gives 15%), too strong in 21 of 26, with the right sign in 48 of 62 changes over 0.1 eV. Whether the flat cluster of six is the lower gave the observed wetting in 50 of 59 pairs, and wrongly said 'wets' in 9 and 'does not wet' in 0, while guessing that metals alone are wetted gets 50. No nitride, silica or passivated face was among these. A search of twice the effort from another seed, on 25 random pairs of this sort, ended over 0.1 eV lower for 8 of 129 structures and as much higher for 1 (by at most 1.2 eV, or 11% of that one's binding against free atoms). It found 6 forms that the first hadn't, and missed 3. With a denser mesh (and a metal one layer thicker) or a wider sheet, the binding per atom of 12 clusters of four against free atoms moved by at most 0.09 eV (2%). Heaped less flat moved by at most 0.11 eV (10% of its mean size), but for one case whose new search missed the lowest heap, by 2.0 eV.", "doubts": ["Some of these results are doubtful; see the notes after them."], "energies_eV": {"heaped less flat, for the whole cluster (positive if flat is lower)": {"r²SCAN+rVV10": 0.76, "RPBE": 0.73, "PBEsol": 0.78}, "binding per atom, against lone adatoms": {"r²SCAN+rVV10": 0.56, "RPBE": 0.6, "PBEsol": 0.73}, "binding of the last atom, against a lone adatom": {"r²SCAN+rVV10": 0.76, "RPBE": 0.72, "PBEsol": 0.9}, "energy per atom over the bulk metal": {"r²SCAN+rVV10": 0.39, "RPBE": 0.34, "PBEsol": 0.47}, "binding per atom, against free atoms": {"r²SCAN+rVV10": 6.37, "RPBE": 6.05, "PBEsol": 7.23}, "binding against two clusters, of 3 and 2 atoms": {"r²SCAN+rVV10": 0.99, "RPBE": 0.88, "PBEsol": 1.15}}, "agreement_on_the_sign": {"heaped less flat, for the whole cluster (positive if flat is lower)": "all 3 methods agree", "binding per atom, against lone adatoms": "all 3 methods agree"}, "structures_in_r²SCAN+rVV10": {"surface_cell_ang": [[11.41, -8.07], [7.61, 10.76]], "flat": {"shape": "planar", "raised_atoms": 0, "distances_between_neighbours_ang": [2.64, 2.71, 2.72, 2.79, 2.85, 3.06, 3.15], "each_atom's_nearest_in_the_slab_ang": ["Ta 2.59, Ta 2.73", "Ta 2.59, Ta 2.65, Ta 2.89", "Ta 2.70, Ta 2.80", "Ta 2.62, Ta 2.68", "Ta 2.65, Ta 2.72, Ta 3.00"], "heights_over_the_clean_slab's_highest_atom_but_H_ang": [2.08, 1.97, 2.18, 2.11, 2.08], "largest_move_of_a_slab_atom_but_H_ang": 0.12, "bader_charge_e": -0.35, "atoms'_Hirshfeld_moments_muB": [0.0, 0.0, 0.0, 0.0, 0.0], "moment_of_the_cell_muB": 0.0, "work_function_eV": 4.09, "binding_within_the_cluster_lifted_off_and_frozen_eV": 11.53, "binding_of_that_frozen_cluster_to_the_slab_eV": 20.32, "distance_to_its_periodic_image_ang": 8.6, "atoms_from_its_middle_ang": ["Nb -1.77 0.67 0.00", "Nb 0.11 3.08 -0.12", "Nb 0.93 0.42 0.10", "Nb 1.72 -2.10 0.03", "Nb -0.99 -2.07 0.00"], "nearest_slab_atoms_ang": ["Ta -0.96 1.87 -2.14", "Ta 0.90 -3.52 -2.01", "Ta -0.01 -0.81 -2.11", "Ta 0.96 4.63 -2.09", "Ta 2.87 -0.81 -2.02", "Ta -1.94 -3.55 -2.08", "Ta -2.90 -0.85 -1.98", "Ta 1.97 1.95 -2.02", "Ta -1.92 4.59 -2.00", "Ta -3.86 1.93 -2.03", "Ta 3.79 -3.51 -2.01"]}, "heaped": {"shape": "three-dimensional", "raised_atoms": 1, "distances_between_neighbours_ang": [2.51, 2.51, 2.53, 2.53, 3.06, 3.06, 3.07, 3.07], "each_atom's_nearest_in_the_slab_ang": ["Ta 2.51, Ta 2.84", "Ta 2.66, Ta 2.66, Ta 2.97", "Ta 2.51, Ta 2.84", "Ta 3.22", "Ta 2.66, Ta 2.66, Ta 2.97"], "heights_over_the_clean_slab's_highest_atom_but_H_ang": [2.02, 2.12, 2.02, 3.35, 2.12], "largest_move_of_a_slab_atom_but_H_ang": 0.18, "bader_charge_e": -0.06, "atoms'_Hirshfeld_moments_muB": [0.0, 0.0, 0.0, 0.0, 0.0], "moment_of_the_cell_muB": 0.0, "work_function_eV": 4.11, "binding_within_the_cluster_lifted_off_and_frozen_eV": 12.99, "binding_of_that_frozen_cluster_to_the_slab_eV": 18.1, "distance_to_its_periodic_image_ang": 8.9, "atoms_from_its_middle_ang": ["Nb 1.23 1.73 -0.31", "Nb -1.80 1.27 -0.20", "Nb -1.23 -1.73 -0.31", "Nb 0.00 0.00 1.02", "Nb 1.80 -1.27 -0.20"], "nearest_slab_atoms_ang": ["Ta -1.96 -2.78 -2.47", "Ta 1.97 2.78 -2.47", "Ta -2.90 -0.03 -2.25", "Ta 2.90 0.03 -2.25", "Ta -0.93 2.74 -2.25", "Ta 0.94 -2.74 -2.25", "Ta 0.00 0.00 -2.19", "Ta -3.81 2.70 -2.28", "Ta 3.81 -2.70 -2.28"]}}, "lone_adatom": {"binding_against_the_free_atom_eV": {"r²SCAN+rVV10": 5.81, "RPBE": 5.45, "PBEsol": 6.5}, "in_r²SCAN+rVV10": {"each_atom's_nearest_in_the_slab_ang": ["Ta 2.58, Ta 2.58, Ta 2.94, Ta 2.94"], "heights_over_the_clean_slab's_highest_atom_but_H_ang": [1.87], "largest_move_of_a_slab_atom_but_H_ang": 0.09, "bader_charge_e": -0.06, "atoms'_Hirshfeld_moments_muB": [1.2], "moment_of_the_cell_muB": 1.0, "work_function_eV": 4.64}}, "free_atom's_unpaired_electrons": {"r²SCAN+rVV10": 5.0, "RPBE": 5.0, "PBEsol": 5.0}, "bulk_metal_cohesive_energy_eV": {"r²SCAN+rVV10": 6.76, "RPBE": 6.39, "PBEsol": 7.7}, "clean_slab_in_r²SCAN+rVV10": {"work_function_eV": 4.99}, "other_runs": "Those of the lone adatom, the clean slab and the other references are in this pair's record of two atoms, and each smaller cluster's in its own.", "notes_on_the_results": {"doubts": ["The program questioned the state or energy of the free atom in PBEsol (fractionally_occupied_shell)."]}, "run_times": ["search for a cluster's structures on the learned potential PET-MAD-S v1.6.0 (101 atoms): 535 s on 8 vCPUs (AMD EPYC).", "search for a cluster's structures on the learned potential PET-OMat-S v1.0.0 (101 atoms): 362 s on 8 vCPUs (AMD EPYC).", "r²SCAN+rVV10 points of a first look at a cluster (first steps chosen on PET-MAD-S v1.6.0, corrected to them), in the DFT code, 7 runs (101 atoms): 330 to 912 s each on 8 vCPUs (AMD EPYC, AMD EPYC 9755, Intel Xeon).", "r²SCAN+rVV10 points of a first look at a cluster (first steps chosen on PET-OMat-S v1.0.0, corrected to them), in the DFT code, 5 runs (101 atoms): 450 to 901 s each on 8 vCPUs (AMD EPYC, AMD EPYC 9755).", "r²SCAN+rVV10 points that relax a cluster, with the search for lower states (first steps chosen on PET-OMat-S v1.0.0, corrected to them), in the DFT code (101 atoms): 1,921 s on 32 vCPUs (Intel Xeon).", "r²SCAN+rVV10 points that relax a cluster, with the search for lower states (first steps chosen on PET-MAD-S v1.6.0, corrected to them), in the DFT code (101 atoms): 2,402 s on 32 vCPUs (Intel Xeon).", "RPBE points that relax a cluster, with the search for lower states (first steps chosen on PET-OMat-S v1.0.0, corrected to them), in the DFT code (101 atoms): 513 s on 32 vCPUs (AMD EPYC).", "PBEsol points that relax a cluster, with the search for lower states (first steps chosen on PET-OMat-S v1.0.0, corrected to them), in the DFT code (101 atoms): 642 s on 32 vCPUs (Intel Xeon).", "r²SCAN+rVV10 single points of a cluster lifted off its slab, with the search for lower states, in the DFT code, 2 runs (5 atoms): 709 to 906 s each on 8 vCPUs (AMD EPYC 9755, Intel Xeon).", "RPBE points that relax a cluster, with the search for lower states (first steps chosen on PET-MAD-S v1.6.0, corrected to them), in the DFT code (101 atoms): 750 s on 32 vCPUs (AMD EPYC).", "PBEsol points that relax a cluster, with the search for lower states (first steps chosen on PET-MAD-S v1.6.0, corrected to them), in the DFT code (101 atoms): 894 s on 32 vCPUs (AMD EPYC)."]}